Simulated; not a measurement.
{"series": "Local modes of C_O–v_O in α-Al₂O₃, by charge", "what_changes": "the charge", "about": "These values are gathered from the members' own records, and the series may have further members that aren't given here. A pair of members is compared in the methods that have both. The methods disagree on it if two put it in opposite orders, each by more than any stated margin, and it's otherwise too close to tell if one is within that margin. Signs are counted likewise. A percentage is null where the mean size is within the margin. Agreement between methods doesn't show that they're right.", "quantities": [{"quantity": "the harmonic wavenumber of the highest local vibrational mode of the defect's light atoms and their neighbours, in cm⁻¹", "methods_and_checks": ["Plane-wave PAW DFT in VASP, by finite displacements, in cells of 64 to 224 sites. Each method relaxes the defect itself, on one fixed lattice. A mode counts as local only outside the host's phonon bands, so a defect with none may still vibrate faster than one whose mode lies in a gap between them. Another method's value is for the mode that is highest in r²SCAN, though it may not be that method's own highest. It's r²SCAN's value times their ratio, which may be from a smaller cell or fewer k-points. A small v is a vacancy. For modes of heavier atoms, r²SCAN passed a check against 45 measured lines in semiconductors, with none in an oxide. It found no mode for one. Its harmonic values of the rest were 2.0% off on average and 9% at worst, and its changes between defects in one host were 8% off, with the right sign in 269 of the 270 that were over 3%. HSE06 was about 2% off, and PBEsol and RPBE 3 to 4% too low."], "members": [{"member": "-1", "note": "In r²SCAN it lies 21% above the host's phonon bands. The light atom with the largest share is C (82%), which is nearest to Al at 1.85 Å and Al at 1.88 Å.", "r²SCAN": 1061.0, "HSE06": 1058.0, "PBEsol": 1037.0, "RPBE": 1051.0}, {"member": "0", "note": "In r²SCAN it lies 21% above the host's phonon bands. The light atom with the largest share is C (82%), which is nearest to Al at 1.86 Å and Al at 1.87 Å.", "r²SCAN": 1063.0, "HSE06": 1061.0, "PBEsol": 1043.0, "RPBE": 1057.0}], "agreement": {"margin": 10.0, "all methods": {"on_each_member's_sign": {"agree": 2, "disagree": 0}, "on_each_pair's_order": {"agree": 0, "disagree": 0, "too_close_to_tell": 1}}, "HSE06 against r²SCAN": {"on_each_member's_sign": {"agree": 2, "disagree": 0}, "on_each_pair's_order": {"agree": 0, "disagree": 0, "too_close_to_tell": 1}, "mean_difference": -2.5, "mean_absolute_difference_as_percent_of_the_mean_size": 0.2, "mean_absolute_difference_in_changes_between_members_as_percent_of_their_mean_size": null}, "PBEsol against r²SCAN": {"on_each_member's_sign": {"agree": 2, "disagree": 0}, "on_each_pair's_order": {"agree": 0, "disagree": 0, "too_close_to_tell": 1}, "mean_difference": -22.0, "mean_absolute_difference_as_percent_of_the_mean_size": 2.1, "mean_absolute_difference_in_changes_between_members_as_percent_of_their_mean_size": null}, "RPBE against r²SCAN": {"on_each_member's_sign": {"agree": 2, "disagree": 0}, "on_each_pair's_order": {"agree": 0, "disagree": 0, "too_close_to_tell": 1}, "mean_difference": -8.0, "mean_absolute_difference_as_percent_of_the_mean_size": 0.8, "mean_absolute_difference_in_changes_between_members_as_percent_of_their_mean_size": null}}}]}